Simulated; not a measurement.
{"formula": "La10In3As3", "space_group": "P-62m", "property": "a calculation that gave no result", "of": {"calculation": "magnetocrystalline anisotropy", "settings": {"functional": "r2SCAN", "self-consistent": false}}, "method": {"name": "magnetocrystalline anisotropy, for the crystal as relaxed in r²SCAN", "program": "dft"}, "caution": "The crystal's structure or ground state is in some doubt; see the notes after the results.", "structure": {"cell": {"a": 9.268, "c": 6.846}, "sites": [["La", "3f", 0.2498, 0, 0], ["La", "3g", 0.7546, 0, 0.5], ["La", "4h", "1/3", "2/3", 0.2748], ["In", "3f", 0.6058, 0, 0], ["As", "3g", 0.3784, 0, 0.5]], "relaxed_in": "r²SCAN", "starting_structure": "a guess, made by putting other elements into a known structure and scaling its cell"}, "ground_state": {"method": "r²SCAN", "program": "dft", "energy_above_hull_meV_per_atom": 108, "magnetic_order": "ferromagnetic", "kind_of_order_is_decided_in_this_method": false}, "notes_on_the_results": {"notes": ["The anisotropy is not settled, since the spins' response to spin–orbit coupling could not be solved.", "The remaining notes are on the crystal's structure and ground state.", "The magnetic order is undecided, since a rougher run with opposed spins, which are slight within the atomic spheres, ended near or below parallel spins and wasn't followed up. DFT often gives a metal weak moments that the real one lacks, so this one's may not be real."]}, "run_times": {"this_calculation": ["r²SCAN single point with force-theorem magnetic anisotropy, stopped by an error (16 atoms, 96 k-points, spin-polarised): 4.8 min on 16 vCPUs (Intel Xeon)."]}}